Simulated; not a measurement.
{"film": "amorphous In–Ga oxide (In:Ga = 2:1)", "defect": "one added F", "series": "Added F atoms in amorphous In–Ga oxide (In:Ga = 2:1), from site to site", "method": "Plane-wave PAW DFT in our DFT code, at the one k-point (¼, ¼, ¼) and at the film's own fixed lattice. r²SCAN found the structures, with the middle of a smooth cutoff at 330 eV in the searches and then at 540 eV. HSE06, DD-PBE0 and HISS are single points at those structures, at 510 eV. DD-PBE0 has 1/ε∞ = 0.259 of exact exchange, by the film's calculated ε∞, and HISS is a double range-separated hybrid. An even number of electrons was relaxed without spin, and then tested for a lower magnetic state in r²SCAN, but not in the hybrids. \"HSE06, relaxed\" is no single point, but has each structure converged again in HSE06. At each charge DFT relaxed starting structures about the site. Where a first round of those gave a form of the wanted sort, with an even number of electrons, a learned potential proposed more. The lowest form of that sort was taken, which needn't be the lowest in the cell. Where hops were searched, it then settled, step by step, into any lower minimum that it reaches with its charge kept, either over less than 0.2 eV or, if that minimum is no hop away, by a way no higher than its lowest hop. The film wasn't annealed about it. Only the ion F⁻ was searched, between the film's atoms or in the place of an O that it pushes out. The first starts lay within about 3.5 Å of the chosen O, and were followed wherever they relaxed to. A hop moves the defect by over 1.5 Å, or changes which anions are bonded to each other. It keeps its charge all the way, and in r²SCAN has a barrier back of at least 0.15 eV. Ways on which the charge leaves for a band weren't aimed at, and don't count. A move of under 2.5 Å counts only if the ion both loses a metal and gains one. Changing places with an O was hardly searched. A hop may only cross the void that it's in, and leaving that can take several times as much, so the lowest doesn't show how mobile it is. A hop's barrier is r²SCAN's highest saddle over the start, with no zero-point energy or correction for images. Where it has several, those within 0.1 eV of that one were tested too, and some lower ones, as where its prefactor is large. Its rate adds the waiting time over any of them that lengthens the wait by a quarter or more in some method. An untested one may still be the slowest. A rate is along that one way, and counts no time in any minimum but the start. A hop's end may fall further. A single hop may be undone, so these aren't the activation energies of diffusion. Climbing-image nudged elastic bands (NEBs) ran towards the likeliest neighbouring minima. A saddle was sought at each hump, and any that converged was relaxed down both sides, until saddles, or NEBs with no hump, joined the two ends, or a few rounds had run. The lowest hops found are given, with each sort of end in turn. Rates are from harmonic transition-state theory with quantum modes and no thermal expansion, times Skodje and Truhlar's tunnelling factor for a parabolic barrier. A prefactor is one saddle's rate divided by exp(−barrier/kT), so it includes the zero-point energy, which the barrier leaves out. Every method's rate has r²SCAN's prefactor, in which any other mode within 15 cm⁻¹ of zero counts as 15. The modes are the whole cell's, at the lower cutoff. Structures and charges are r²SCAN's. A way that was still unjoined after a few rounds of NEBs was dropped, unless those put it under every joined hop, in which case more were run. In, Ga and Zn count as bonded to O, F or N within 2.65, 2.35 and 2.5 Å, and to Cl within 0.35 more. Two anions are bonded within 2.1 Å, or 2.3 with Cl. A metal's count of O leaves out an added O₂. Its bond to O is broken or made if it passes that length by 0.15 Å on both sides.", "film's_making": "The film is modelled by 8 cubic, periodic and stoichiometric cells of 180 atoms, with no surface and no hydrogen of their own. A learned potential cooled each from a melt, at 10 K/ps from 1,900 to 700 K, at no pressure. r²SCAN relaxed the cells to zero pressure, though a cube keeps a shear stress of about 1 GPa, and aged them: it put a vacancy (neutral, and +2) or a proton at each O, or a hydride beside each metal atom, relaxed, undid that and relaxed again, and kept any form that was over 0.04 eV lower with no O–O or metal–metal bond. A wider search can still find lower ones. A sputtered or ALD film isn't made so, and its structure may differ.", "known_errors": "At 14 sites of seven such defects in two compositions, r²SCAN's search was repeated with about twice the starts and paths. Two, of F and Cl in an O's place, found lower starts and hadn't ended. Of the others' 14 lowest barriers, eight stayed within 0.05 eV, and six fell, by 3 to 23%, so a lower hop is often missed. Converged again in cells four times as large, in r²SCAN at the lower cutoff, 13 barriers moved by 0.06 eV (root mean square; 4% of their mean), and one of them by about 20%. Another, which moves 26 atoms, didn't converge there. At the same structures, 94 r²SCAN barriers, none of them O₂'s, differed in VASP by 0.05 eV (root mean square; 4% of their mean), and the oxide ion's by 9%. Against the RPA at the same structures, 131 barriers of F, Cl, N₂ and the oxide ion differed by 8% in r²SCAN, 4% in HSE06, 5% in DD-PBE0 and 14% in HISS (root mean squares, over their mean of 1.3 eV). These defects' prefactors weren't tested, and nor was the harmonic approximation.", "lab_check": "We know of no measured barrier or rate that is surely this defect's, so these values are unchecked.", "cell": {"atoms": "In48 Ga24 O108", "side_Å": 13.21, "film's_density_g/cm³": 6.44}, "site": "cell 7, site 137, an O that was chosen at random, apart from its cell's others", "charges": [{"charge": "−1", "start": {"it_is": "a fluoride ion", "its_anions": [{"atom": "F", "its_metals_(and_how_many_O_each_has)": "Ga at 1.98 Å (4 O), In at 2.25 Å (6 O)", "Bader_charge_e": -0.8}]}, "search": "21 relaxations at neighbouring places, 30 NEBs and 32 saddles, some of which may be the same", "hops": [{"hop": "F moves to another place", "its_move_Å": 1.83, "its_metals": {"kept": "In", "lost": "Ga", "gained": "In2"}, "saddles_on_the_way": 1, "film's_change": {"furthest_move": "F by 1.83 Å", "move_over_0.5_Å": "1 F, 13 O, 5 In and 3 Ga", "bonds_broken": "8 In–O and 3 Ga–O", "bonds_made": "7 In–O and 1 Ga–O"}, "saddle": {"its_unstable_mode_moves_most": "F", "its_anions": [{"atom": "F", "its_metals_(and_how_many_O_each_has)": "In at 2.13 Å (5 O), In at 2.52 Å (6 O)", "Bader_charge_e": -0.8}], "atoms_within_3.5_Å_of_the_moving_F_xyz": "F 0.00 0.00 0.00; In 0.59 -1.00 1.78; Ga -0.87 1.09 -2.01; In -2.25 -1.14 -0.15; O -1.50 -0.50 2.01; O 0.49 -0.01 -2.51; O -0.62 -2.47 -0.56; O -2.31 0.80 -0.92; O 2.25 0.44 1.57; In 0.15 -2.04 -2.40; O 1.85 -2.55 1.02", "imaginary_wavenumber_cm⁻¹": 34}, "end": {"it_is": "a fluoride ion", "its_anions": [{"atom": "F", "its_metals_(and_how_many_O_each_has)": "In at 2.17 Å (5 O), In at 2.31 Å (6 O), In at 2.39 Å (4 O)", "Bader_charge_e": -0.8}]}, "end_over_the_start_eV": {"r²SCAN": 0.23, "HSE06": 0.08, "DD-PBE0": 0.06, "HISS": -0.22, "HSE06, relaxed": 0.17}, "barrier_eV": {"r²SCAN": 0.44, "HSE06": 0.35, "DD-PBE0": 0.33, "HISS": 0.15}, "barrier's_range_across_methods": {"eV": 0.29, "percent_of_their_mean": 91}, "zero-point_change_eV": 0.03, "rates": {"100 °C": {"prefactor_THz": 7.3, "log10_of_the_rate_per_second": {"r²SCAN": 6.9, "HSE06": 8.1, "DD-PBE0": 8.3, "HISS": 10.8}, "range_in_decades": 3.9}, "250 °C": {"prefactor_THz": 9.6, "log10_of_the_rate_per_second": {"r²SCAN": 8.7, "HSE06": 9.6, "DD-PBE0": 9.8, "HISS": 11.5}, "range_in_decades": 2.8}, "400 °C": {"prefactor_THz": 11.0, "log10_of_the_rate_per_second": {"r²SCAN": 9.7, "HSE06": 10.4, "DD-PBE0": 10.5, "HISS": 11.9}, "range_in_decades": 2.2}}, "notes": ["At the saddle, a run in relaxed HSE06 failed.", "Much of the cell rearranges on the way, so its barrier and prefactor may depend strongly on the cell's size."]}, {"hop": "F moves to another place", "its_move_Å": 3.98, "its_metals": {"kept": "Ga", "lost": "In", "gained": "In2"}, "saddles_on_the_way": 3, "film's_change": {"furthest_move": "F by 3.98 Å", "move_over_0.5_Å": "1 F, 11 O and 5 In", "bonds_broken": "8 In–O and 3 Ga–O", "bonds_made": "6 In–O"}, "saddle": {"its_unstable_mode_moves_most": "F", "its_anions": [{"atom": "F", "its_metals_(and_how_many_O_each_has)": "In at 2.10 Å (5 O), Ga at 2.22 Å (4 O), In at 2.28 Å (5 O), In at 2.57 Å (5 O)", "Bader_charge_e": -0.81}], "atoms_within_3.5_Å_of_the_moving_F_xyz": "F 0.00 0.00 0.00; In 1.04 -1.74 -0.54; Ga -2.01 -0.81 0.46; In 0.02 1.92 1.22; O -1.88 1.16 0.59; O -0.89 -2.25 0.31; O 2.09 1.27 0.49; In -1.57 1.06 -1.74; O 1.35 -0.33 -2.17; O -0.01 2.41 -1.49; In 1.98 1.50 -1.58; O -2.82 -0.67 -1.24; O 2.05 -2.04 1.33; O 0.82 1.09 2.96; In 2.52 -0.03 2.19", "imaginary_wavenumber_cm⁻¹": 100}, "end": {"it_is": "a fluoride ion", "its_anions": [{"atom": "F", "its_metals_(and_how_many_O_each_has)": "In at 2.07 Å (5 O), In at 2.10 Å (6 O), Ga at 2.26 Å (4 O)", "Bader_charge_e": -0.81}]}, "end_over_the_start_eV": {"r²SCAN": 0.49, "HSE06": 0.35, "DD-PBE0": 0.32, "HISS": 0.04, "HSE06, relaxed": 0.44}, "barrier_eV": {"r²SCAN": 1.03, "HSE06": 0.87, "DD-PBE0": 0.84, "HISS": 0.54, "HSE06, relaxed": 0.93}, "barrier's_range_across_methods": {"eV": 0.48, "percent_of_their_mean": 57}, "zero-point_change_eV": 0.08, "rates": {"100 °C": {"prefactor_THz": 0.11, "log10_of_the_rate_per_second": {"r²SCAN": -2.9, "HSE06": -0.7, "DD-PBE0": -0.3, "HISS": 3.7, "HSE06, relaxed": -1.6}, "range_in_decades": 6.5}, "250 °C": {"prefactor_THz": 0.17, "log10_of_the_rate_per_second": {"r²SCAN": 1.3, "HSE06": 2.9, "DD-PBE0": 3.2, "HISS": 6.0, "HSE06, relaxed": 2.2}, "range_in_decades": 4.7}, "400 °C": {"prefactor_THz": 0.21, "log10_of_the_rate_per_second": {"r²SCAN": 3.6, "HSE06": 4.8, "DD-PBE0": 5.0, "HISS": 7.2, "HSE06, relaxed": 4.3}, "range_in_decades": 3.6}}, "notes": ["Much of the cell rearranges on the way, so its barrier and prefactor may depend strongly on the cell's size."]}], "barriers_of_the_other_hops_that_were_found,_in_r²SCAN_at_the_lower_cutoff_eV": [1.51, 1.66, 1.66, 1.78]}], "note_on_the_runs": "A run of rough relaxations has up to four, with the time of all and the steps of the longest.", "run_times": ["rough r²SCAN relaxations of a search, in our DFT code, 6 runs (181 atoms): 100 to 845 s each on 4 vCPUs (AMD EPYC).", "rough r²SCAN bands, with their saddles and descents, in our DFT code, 30 runs (181 atoms): 174 to 4,517 s each on 4 vCPUs (AMD EPYC, Intel Xeon).", "r²SCAN saddle search and single point, in our DFT code, 2 runs (181 atoms): 307 to 818 s each on 8 vCPUs (AMD EPYC, Intel Xeon).", "single points in HSE06, DD-PBE0, HISS, with the search for lower states, in our DFT code, 4 runs (181 atoms): 45 to 57 s each on one H100.", "r²SCAN relaxation and single point, in our DFT code, 2 runs (181 atoms): 358 to 555 s each on 8 vCPUs (AMD EPYC, Intel Xeon).", "HSE06 relaxation and single point, in our DFT code, 2 runs (181 atoms): 27 s each on one H100.", "the whole cell's rough r²SCAN force constants, by finite differences, in our DFT code, 3 runs (181 atoms): 248 to 283 s each on one H100.", "HSE06 saddle search and single point, in our DFT code (181 atoms): 43 s on one H100."]}